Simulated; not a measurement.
{"series": "Co clusters on bare NiAl(110)", "what_changes": "the number of atoms", "about": "These values are gathered from the members' own records, and the series may have further members that aren't given here. A pair of members is compared in the methods that have both. The methods disagree on it if two put it in opposite orders, each by more than any stated margin, and it's otherwise too close to tell if one is within that margin. Signs are counted likewise. A percentage is null where the mean size is within the margin. Agreement between methods doesn't show that they're right.", "quantities": [{"quantity": "binding of the last atom, against a lone adatom, in eV", "methods_and_checks": ["Slab DFT in our DFT code, on the lowest flat and heaped clusters that a search with learned potentials and DFT found. Each semilocal method relaxed those, and any hybrid's or VASP's values are single points. A positive binding is a gain. One that breaks or much stretches a bond of the slab counts as reacted, and is used only where no other was found, or where most clusters react. A cluster is heaped if an atom sits on top of others, or stands over 1.2 Å above one and clearly further from the slab, so an upright one counts. Any other is called flat, and can be tilted, puckered or even three-dimensional. Either may be a saddle. This method missed our own marks against measurements. In r²SCAN+rVV10, dimers' binding on metals had a median error of 47% (0.09 eV; always guessing the measured median gives 34%), too strong in 6 of 14, with the right sign in 10 of 11 changes over 0.1 eV. Lone atoms' binding, nearly all on metals, had a median error of 26% (0.53 eV; always guessing the measured median gives 15%), too strong in 21 of 26, with the right sign in 48 of 62 changes over 0.1 eV. Whether the flat cluster of six is the lower gave the observed wetting in 50 of 59 pairs, and wrongly said 'wets' in 9 and 'does not wet' in 0, while guessing that metals alone are wetted gets 50. No nitride, silica or passivated face was among these. The search can miss a form's lowest cluster, and the slab, its mesh or a sheet's cell can be too small. A search of twice the effort from another seed, on 25 random pairs whose surface mostly stays intact, ended over 0.1 eV lower for 8 of 129 structures and as much higher for 1 (by at most 1.2 eV, or 11% of that one's binding against free atoms). It found 6 forms that the first hadn't, and missed 3. With a denser mesh (and a metal one layer thicker) or a wider sheet, the binding per atom of 12 clusters of four against free atoms moved by at most 0.09 eV (2%). Heaped less flat moved by at most 0.11 eV (10% of its mean size), but for one case whose new search missed the lowest heap, by 2.0 eV."], "members": [{"member": "2 atoms", "r²SCAN+rVV10": 0.05, "RPBE": 0.14}, {"member": "3 atoms", "r²SCAN+rVV10": 0.27, "RPBE": 0.56}, {"member": "4 atoms", "r²SCAN+rVV10": 0.52, "RPBE": 0.79}, {"member": "5 atoms", "r²SCAN+rVV10": 0.39, "RPBE": 0.64}, {"member": "6 atoms", "r²SCAN+rVV10": 0.53, "RPBE": 0.7}], "agreement": {"margin": 0.05, "RPBE against r²SCAN+rVV10": {"on_each_member's_sign": {"agree": 4, "disagree": 0, "too_close_to_tell": 1}, "on_each_pair's_order": {"agree": 9, "disagree": 0, "too_close_to_tell": 1}, "mean_difference": 0.214, "mean_absolute_difference_as_percent_of_the_mean_size": 60.8, "mean_absolute_difference_in_changes_between_members_as_percent_of_their_mean_size": 41.3}}}, {"quantity": "energy per atom over the bulk metal, in eV", "methods_and_checks": ["Slab DFT in our DFT code, on the lowest flat and heaped clusters that a search with learned potentials and DFT found. Each semilocal method relaxed those, and any hybrid's or VASP's values are single points. A positive binding is a gain. One that breaks or much stretches a bond of the slab counts as reacted, and is used only where no other was found, or where most clusters react. A cluster is heaped if an atom sits on top of others, or stands over 1.2 Å above one and clearly further from the slab, so an upright one counts. Any other is called flat, and can be tilted, puckered or even three-dimensional. Either may be a saddle. This method missed our own marks against measurements. In r²SCAN+rVV10, dimers' binding on metals had a median error of 47% (0.09 eV; always guessing the measured median gives 34%), too strong in 6 of 14, with the right sign in 10 of 11 changes over 0.1 eV. Lone atoms' binding, nearly all on metals, had a median error of 26% (0.53 eV; always guessing the measured median gives 15%), too strong in 21 of 26, with the right sign in 48 of 62 changes over 0.1 eV. Whether the flat cluster of six is the lower gave the observed wetting in 50 of 59 pairs, and wrongly said 'wets' in 9 and 'does not wet' in 0, while guessing that metals alone are wetted gets 50. No nitride, silica or passivated face was among these. The search can miss a form's lowest cluster, and the slab, its mesh or a sheet's cell can be too small. A search of twice the effort from another seed, on 25 random pairs whose surface mostly stays intact, ended over 0.1 eV lower for 8 of 129 structures and as much higher for 1 (by at most 1.2 eV, or 11% of that one's binding against free atoms). It found 6 forms that the first hadn't, and missed 3. With a denser mesh (and a metal one layer thicker) or a wider sheet, the binding per atom of 12 clusters of four against free atoms moved by at most 0.09 eV (2%). Heaped less flat moved by at most 0.11 eV (10% of its mean size), but for one case whose new search missed the lowest heap, by 2.0 eV."], "members": [{"member": "2 atoms", "r²SCAN+rVV10": 1.22, "RPBE": 1.33}, {"member": "3 atoms", "r²SCAN+rVV10": 1.14, "RPBE": 1.17}, {"member": "4 atoms", "r²SCAN+rVV10": 1.04, "RPBE": 1.03}, {"member": "5 atoms", "r²SCAN+rVV10": 1.0, "RPBE": 0.98}, {"member": "6 atoms", "r²SCAN+rVV10": 0.95, "RPBE": 0.93}], "agreement": {"margin": 0.04, "RPBE against r²SCAN+rVV10": {"on_each_member's_sign": {"agree": 5, "disagree": 0}, "on_each_pair's_order": {"agree": 9, "disagree": 0, "too_close_to_tell": 1}, "mean_difference": 0.018, "mean_absolute_difference_as_percent_of_the_mean_size": 3.6, "mean_absolute_difference_in_changes_between_members_as_percent_of_their_mean_size": 45.6}}}, {"quantity": "heaped less flat, for the whole cluster (positive if flat is lower), in eV", "methods_and_checks": ["Slab DFT in our DFT code, on the lowest flat and heaped clusters that a search with learned potentials and DFT found. Each semilocal method relaxed those, and any hybrid's or VASP's values are single points. A positive binding is a gain. One that breaks or much stretches a bond of the slab counts as reacted, and is used only where no other was found, or where most clusters react. A cluster is heaped if an atom sits on top of others, or stands over 1.2 Å above one and clearly further from the slab, so an upright one counts. Any other is called flat, and can be tilted, puckered or even three-dimensional. Either may be a saddle. This method missed our own marks against measurements. In r²SCAN+rVV10, dimers' binding on metals had a median error of 47% (0.09 eV; always guessing the measured median gives 34%), too strong in 6 of 14, with the right sign in 10 of 11 changes over 0.1 eV. Lone atoms' binding, nearly all on metals, had a median error of 26% (0.53 eV; always guessing the measured median gives 15%), too strong in 21 of 26, with the right sign in 48 of 62 changes over 0.1 eV. Whether the flat cluster of six is the lower gave the observed wetting in 50 of 59 pairs, and wrongly said 'wets' in 9 and 'does not wet' in 0, while guessing that metals alone are wetted gets 50. No nitride, silica or passivated face was among these. The search can miss a form's lowest cluster, and the slab, its mesh or a sheet's cell can be too small. A search of twice the effort from another seed, on 25 random pairs whose surface mostly stays intact, ended over 0.1 eV lower for 8 of 129 structures and as much higher for 1 (by at most 1.2 eV, or 11% of that one's binding against free atoms). It found 6 forms that the first hadn't, and missed 3. With a denser mesh (and a metal one layer thicker) or a wider sheet, the binding per atom of 12 clusters of four against free atoms moved by at most 0.09 eV (2%). Heaped less flat moved by at most 0.11 eV (10% of its mean size), but for one case whose new search missed the lowest heap, by 2.0 eV."], "members": [{"member": "3 atoms", "r²SCAN+rVV10": 1.46}, {"member": "4 atoms", "r²SCAN+rVV10": 0.82, "RPBE": 0.49}, {"member": "5 atoms", "r²SCAN+rVV10": 0.33, "RPBE": 0.1}, {"member": "6 atoms", "r²SCAN+rVV10": 0.22, "RPBE": -0.07}], "agreement": {"margin": 0.05, "RPBE against r²SCAN+rVV10": {"on_each_member's_sign": {"agree": 2, "disagree": 1}, "on_each_pair's_order": {"agree": 3, "disagree": 0}, "mean_difference": -0.283, "mean_absolute_difference_as_percent_of_the_mean_size": 62.0, "mean_absolute_difference_in_changes_between_members_as_percent_of_their_mean_size": 16.7}}}]}